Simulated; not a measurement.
{"property": "how strain changes a point defect's energies", "host": "SiGe ordered as zinc blende", "formula": "SiGe", "defect": "B on a site of Si paired with an interstitial O", "symbol": "B_Si–O_i", "method": "Plane-wave PAW DFT, in a supercell of 256 sites with one k-point away from Γ, Gaussian smearing of 0.01 eV and no symmetry, at 0 K and without vibrations, dispersion or spin–orbit coupling. Each charge starts from its own lowest site, structure and spin, which a search of many sites, rebonded shapes and random moves had found in r²SCAN and HSE06, without strain and with an older build. HSE06 relaxed the atoms to 0.005 eV/Å without strain, and to 0.01 at each strain of the series. DD-r²SCAN and r²SCAN each moved the atoms again, without strain. Each method has its own lattice and elastic constants, and its cutoff's middle is 510 eV in HSE06, 570 eV in DD-r²SCAN and 570 eV in r²SCAN. DD-r²SCAN is a dielectric-dependent global hybrid on r²SCAN, whose 7.7% of exact exchange is the inverse of r²SCAN's optical permittivity. G₀W₀ gives only the slope of the host's gap, on r²SCAN's orbitals and lattice and among 6×6×6 k-points. Each relaxed cell was searched for lower electronic states. A strained one starts from the unstrained structure and magnetic order, so another form may come lower under strain. Dipoles come from the stress less the perfect supercell's, averaged over the defect's own symmetry. Charged formation energies have Kumagai and Oba's correction, with r²SCAN's static permittivity and its slope in the strain. Their dipoles take the band edge's own slope, in place of the program's estimated offset.", "known_error": "Against measurements, and as a share of their mean size, HSE06 missed the volumes of 12 dopants in Si, Ge, GaAs and diamond by 20% on average, the pressure shifts of 16 levels in Si, Ge, GaAs and InP by 19%, and the traceless dipoles of 6 defects in Si and diamond by 26%, with every clear sign right. Most of those levels' shifts are largely the band's own. No other host was checked, and so no oxide or nitride.", "definitions": "Strain and stress are positive in tension. The conventional cell's a lies along x and its b in the plane of x and y, and tensors are listed as xx, yy, zz, yz, xz and xy. The elastic dipole is minus the formation energy's slope in the strain, with the atoms' chemical potentials fixed. The relaxation volume is that energy's slope in the pressure, where 1 Å³ is 6.24 meV/GPa. It's the crystal's change of volume at a fixed number of sites. An atom's listed neighbours are only its nearest, and may leave out bonds that are over about a tenth longer. A charged defect's values depend on where its electrons go, and have the Fermi level tied to the valence band's top unless they name the conduction band. Where a strain splits either edge, dipoles and slopes take its mean, while the series takes the highest valence state and the lowest conduction one. Under biaxial strain the crystal is a film on the named plane with a free face, and under uniaxial stress a bar along the named direction with free sides, both by linear elasticity. Slopes are for the printed orientation under each equivalent plane or direction. The series takes at each sign the one that lowers the energy most, as if the defect could turn.", "notes": [], "host_crystal": {"space_group": "F-43m", "a_b_c_Å": {"HSE06": [5.551, 5.551, 5.551], "DD-r²SCAN": [5.538, 5.538, 5.538], "r²SCAN": [5.547, 5.547, 5.547]}, "volume_per_atom_Å3": {"HSE06": 21.38, "DD-r²SCAN": 21.24, "r²SCAN": 21.33}, "bulk_modulus_GPa": {"HSE06": 85, "DD-r²SCAN": 87, "r²SCAN": 84}, "elastic_constants_in_HSE06_GPa": {"C11": 150, "C12": 53, "C44": 76}, "band_gap_eV": {"HSE06": 1.1, "DD-r²SCAN": 1.08, "r²SCAN": 0.77}, "gap_under_pressure_meV_per_GPa": {"HSE06": -17.4, "DD-r²SCAN": -16.5, "r²SCAN": -17.6, "G₀W₀": -11.4}, "dipole_to_add_per_unit_charge_for_the_conduction_band_in_HSE06_eV": [-1.5, -1.5, -1.5, 0.0, 0.0, 0.0]}, "states": [{"charge": -1, "net_spin_μB": 0, "structure_in_HSE06": {"point_group_within_0.04_Å": "m", "in_words": "One O lies between the sites, with 1 Si at 1.59 Å and 1 Ge at 1.79 Å. One B has 4 Ge at 2.09 to 2.14 Å, and lies on a site of Si, which in the perfect crystal has 4 neighbours at a mean 2.40 Å. The host's other largest moves are Ge by 0.59 Å and Si by 0.35 Å.", "nearest_atoms_Å": ["O -0.46 -1.12 1.12", "B 0.46 1.12 -1.12", "Si 0.66 -1.93 1.93", "Ge -1.02 0.08 -0.08", "Ge -0.78 2.35 -2.35", "Ge 1.69 -0.18 -2.29", "Ge 1.69 2.29 0.17"]}, "Bader_charges_and_volumes_in_HSE06": "O -1.57 e and 16.0 Å³; B -0.37 e and 13.0 Å³; the perfect host's Ge -0.29 e and 23.2 Å³; the perfect host's Si +0.29 e and 19.5 Å³", "elastic_dipole_eV": {"HSE06": [-3.0, -2.2, -2.2, -4.9, 4.6, -4.6], "DD-r²SCAN": [-2.9, -2.1, -2.1, -5.1, 4.7, -4.7], "r²SCAN": [-2.9, -2.1, -2.1, -5.0, 4.6, -4.6]}, "relaxation_volume_Å3": {"HSE06": -4.6, "DD-r²SCAN": -4.3, "r²SCAN": -4.5}, "relaxation_volume_with_the_Fermi_level_at_the_conduction_band_Å3": {"HSE06": -1.8, "DD-r²SCAN": -1.7, "r²SCAN": -1.7}, "slopes_of_the_formation_energy": {"meV_per_%_of_biaxial_strain": {"(0 0 1), (0 1 0)": {"HSE06": 37, "DD-r²SCAN": 35, "r²SCAN": 36}, "(1 0 0)": {"HSE06": 22, "DD-r²SCAN": 20, "r²SCAN": 21}}, "meV_per_%_of_strain_under_uniaxial_stress": {"[1 1 0], [1 0 -1]": {"HSE06": 65, "DD-r²SCAN": 66, "r²SCAN": 65}, "[1 -1 0], [1 0 1]": {"HSE06": -30, "DD-r²SCAN": -32, "r²SCAN": -30}, "[0 1 1]": {"HSE06": 62, "DD-r²SCAN": 63, "r²SCAN": 62}, "[0 1 -1]": {"HSE06": -41, "DD-r²SCAN": -43, "r²SCAN": -41}}}}], "agreement_of_the_methods": "Each of the defect's volumes and slopes has 3 methods. Of the 8 that aren't close to zero, they agree on every sign, and their range is a median 5% of the largest size.", "series_in_HSE06": {"hydrostatic_pressure": {"volume_change_%": [-1.5, 0.0, 1.5], "pressure_GPa": [1.32, 0.0, -1.23], "band_gap_eV": [1.074, 1.096, 1.118], "charge_-1": {"change_in_formation_energy_meV": [-39, 0, 34], "mean_distance_from_O_to_its_1_nearest_Si_Å": [1.594, 1.594, 1.593], "mean_distance_from_B_to_its_4_nearest_Ge_Å": [2.116, 2.127, 2.138]}}, "biaxial_strain_on_(0 0 1)_unless_another_is_named": {"strain_%": [-2.0, -1.0, 0.0, 1.0, 2.0], "stress_GPa": [-3.53, -1.71, 0.0, 1.6, 3.09], "volume_change_per_unit_strain": 1.29, "band_gap_eV": [0.855, 0.978, 1.096, 0.923, 0.756], "rise_of_the_valence_top_beyond_its_mean_slope_meV": [99, 47, 0, 88, 174], "what_spin–orbit_coupling_would_add_to_that_rise_meV": [1, 0, 0, -29, -41], "charge_-1": {"plane": ["(0 0 1)", "(0 0 1)", null, "(1 0 0)", "(1 0 0)"], "change_in_formation_energy_meV": [-180, -86, 0, -67, -133], "mean_distance_from_O_to_its_1_nearest_Si_Å": [1.595, 1.594, 1.594, 1.594, 1.593], "mean_distance_from_B_to_its_4_nearest_Ge_Å": [2.107, 2.117, 2.127, 2.137, 2.146]}}, "uniaxial_stress_along_[1 1 0]_unless_another_is_named": {"strain_%": [-1.0, 0.0, 1.0], "stress_GPa": [-1.62, 0.0, 1.55], "volume_change_per_unit_strain": 0.62, "band_gap_eV": [0.99, 1.096, 1.006], "rise_of_the_valence_top_beyond_its_mean_slope_meV": [71, 0, 42], "what_spin–orbit_coupling_would_add_to_that_rise_meV": [-25, 0, -8], "charge_-1": {"direction": ["[1 1 0]", null, "[0 1 -1]"], "change_in_formation_energy_meV": [-138, 0, -82], "mean_distance_from_O_to_its_1_nearest_Si_Å": [1.594, 1.594, 1.593], "mean_distance_from_B_to_its_4_nearest_Ge_Å": [2.122, 2.127, 2.131]}}}, "run_times": ["HSE06 relaxation and search for lower states of the perfect supercell, in the DFT code (256 atoms): 78 s on one H200.", "HSE06 relaxation and search for lower states, in the DFT code (257 atoms): 100 s on one H200.", "HSE06 relaxations and searches for lower states under strain of the perfect supercell, in the DFT code, 4 runs (256 atoms): 139 to 271 s each on one H200.", "HSE06 relaxations and searches for lower states under strain of the perfect supercell, in the DFT code (256 atoms): 154 s on one H100.", "HSE06 relaxations and searches for lower states under strain, in the DFT code (257 atoms): 656 s on one H200.", "DD-r²SCAN relaxation and search for lower states of the perfect supercell, in the DFT code (256 atoms): 102 s on one H200.", "DD-r²SCAN relaxation and search for lower states, in the DFT code (257 atoms): 119 s on one H200.", "r²SCAN relaxation and search for lower states of the perfect supercell, in the DFT code (256 atoms): 176 s on 32 vCPUs (AMD EPYC).", "r²SCAN relaxation and search for lower states, in the DFT code (257 atoms): 393 s on 32 vCPUs (AMD EPYC)."]}